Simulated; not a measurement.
{"material": "Pnma Mg₂SiO₄(101) on P6₃/mmc YCuO₂(11-20)", "family": "junctions of semiconductors and insulators", "design": {"substrate": "YCuO2", "film": "Mg2SiO4", "fit": 1}, "method": "One abrupt interface between two stoichiometric slabs in vacuum, at 0 K, with the film strained to the substrate. Indices are on the axes of each space group's standard setting. Each crystal was relaxed beforehand in r²SCAN+rVV10 in VASP. The learned potential PET-MAD ranked its faces and endings, and with D3 chose the arrangement, and but for magnetic metals and some other magnets set the film's thinning and inner displacements and each slab's far face, which DFT holds as they are. r²SCAN+rVV10 in our DFT code (PAW, 480 eV, dipole correction) relaxed up to 6 Å on each side of the interface, and the same atoms of each slab alone, for up to three pairs of endings. The values are those of the pair with the highest work of separation less the cost of its two cuts, which is the potential's less what the bare slabs gain in DFT. Band edges are those of the unstrained bulk crystals in HSE06, plus any spin–orbit shift from r²SCAN in VASP, lined up by the atoms' potentials in each slab's middle, and followed to the interface along any field there.", "check_against_measurements": {"summary": "The valence offsets were compared with published measurements on 103 pairs, whatever face was measured, and the conduction offsets on 40, many of them derived from measured gaps. They were 0.91 and 0.93 eV off (root mean square). Half of the valence offsets were within 0.38 eV, but 19 missed by over 1 eV, and the worst by 3.9 eV. Sorted afterwards, those with a face that is said to be made neutral by a partly filled plane, or with a warning of a field, did no better than predicting no change, and those with a gap of over 6 eV were about 1.2 eV off. The work and the dipole are unchecked. About a fifth of the library was added after this comparison: most of its magnets, ordered alloys and semimetals, every crystal of over 24 atoms, and those with Pr, Nd or a noble gas.", "properties": {"valence offset": {"bar": "missed, with a mean error in a change of 0.92 eV, against a bar of 0.35 and 1.76 for predicting no change", "least_change_taken_as_resolved": "0.95 eV"}, "conduction offset": {"bar": "missed, with a mean error in a change of 0.70 eV, against a bar of 0.35 and 1.42 for predicting no change", "least_change_taken_as_resolved": "0.95 eV"}}}, "warnings": ["Only those faces of Mg₂SiO₄ that have small cells were tried, so it may have one of lower energy.", "Nothing tests how far the two crystals would react in time, or whether this interface could be grown. Other faces, endings or oxygen contents can give very different values."], "caution": "Some of these results are doubtful; see the notes after them.", "substrate": {"formula": "YCuO2", "space_group": "P6_3/mmc", "lattice_lengths_A": [3.519, 3.519, 11.347], "face": "(11-20)", "cells_in_the_ending": 1, "outer_planes_before_relaxing": "Y₂Cu₂O₄, Y₂Cu₂O₄ at 1.8 Å", "on_the_relaxed_bare_face": "each element's outermost atom lies at a depth of 0.0 Å for O, 0.1 Å for Y and 0.1 Å for Cu", "hse06_gap_eV": 3.93, "r2scan_rvv10_gap_without_spin_orbit_coupling_eV": 2.94, "spin_orbit_coupling_included": true, "bare_ionisation_energy_eV": 4.9, "bare_electron_affinity_eV": 0.97}, "film": {"formula": "Mg2SiO4", "space_group": "Pnma", "lattice_lengths_A": [10.116, 5.941, 4.739], "face": "(101)", "cells_in_the_ending": 1, "outer_planes_before_relaxing": "Mg₂, O₃ at 0.5 Å, Mg₂O at 1.1 Å, SiO₂ at 1.4 Å (the cut goes through a plane of Mg₄, and leaves it partly filled, with Mg₂)", "on_the_relaxed_bare_face": "each element's outermost atom lies at a depth of 0.0 Å for Mg, 0.1 Å for O and 0.9 Å for Si", "note": "The lattice lengths are the unstrained crystal's, and the bare levels the strained film's.", "hse06_gap_eV": 6.78, "r2scan_rvv10_gap_without_spin_orbit_coupling_eV": 5.67, "spin_orbit_coupling_included": false, "bare_ionisation_energy_eV": 6.49, "bare_electron_affinity_eV": -0.29}, "fit": "1 cell of Mg₂SiO₄(101) on 1 of YCuO₂(11-20), with [010] along [1-100], in 69.2 Å² and 228 atoms; the film is strained by +2.6% and +1.6% in the plane and −0.9% along its normal", "values": {"valence_offset_eV": -1.95, "conduction_offset_eV": 0.9, "work_of_separation_J_per_m2": 1.97, "shortest_distance_across_A": 2.0, "interface_dipole_eV": -0.36, "alignment": "straddling (type I), with the lower conduction edge in YCuO₂ and the higher valence edge in YCuO₂"}, "standard_errors": {}, "definitions": {"valence_offset_eV": "The film's valence edge less the substrate's.", "conduction_offset_eV": "The film's conduction edge less the substrate's.", "work_of_separation_J_per_m2": "The energy to part the interface into two relaxed slabs, with the film still strained.", "shortest_distance_across_A": "The shortest distance between an atom of the substrate and one of the film.", "interface_dipole_eV": "How far joining raises the film's levels against the substrate's, from where a common vacuum level puts them."}, "search": ["the learned potential PET-MAD, with D3's dispersion, relaxed 32 placings, and has a work of separation of 2.04 J/m² for this one", "YCuO₂ ends, before relaxing and in one cell of its face, in Y₂Cu₂O₄, Y₂Cu₂O₄ at 1.8 Å", "Mg₂SiO₄ ends, before relaxing and in one cell of its face, in Mg₂, O₃ at 0.5 Å, Mg₂O at 1.1 Å, SiO₂ at 1.4 Å (the cut goes through a plane of Mg₄, and leaves it partly filled, with Mg₂)"], "other_endings": [], "bonding": "shortest distance across 2.00 Å (Mg–O, the film's atom first); contacts within 1.17 times their covalent radii and 0.7 Å of both atoms' shortest: Mg–O 5.8 per nm² at 2.00–2.11 Å, O–Y 5.8 per nm² at 2.36–2.76 Å, Mg–Cu 1.4 per nm² at 2.92 Å", "structure": {"cell_A": [[6.095, 0.0, 0.0], [0.0, 11.347, 0.0], [0.0, 0.0, 53.76]], "symbols": "Y Y Cu Cu O O O O Y Y Cu Cu O O O O Y Y Cu Cu O O O O Y Y Cu Cu O O O O Y Y Cu Cu O O O O Y Y Cu Cu O O O O Y Y Cu Cu O O O O Y Y Cu Cu O O O O Y Y Cu Cu O O O O Y Y Cu Cu O O O O Y Y Cu Cu O O O O Mg Mg O O O O Mg Mg O O Si O O Si Si O O Si O O Mg Mg O O O O Mg Mg Mg Mg O O O O Mg Mg O O Si O O Si Si O O Si O O Mg Mg O O O O Mg Mg Mg Mg O O O O Mg Mg O O Si O O Si Si O O Si O O Mg Mg O O O O Mg Mg Mg Mg O O O O Mg Mg O O Si O O Si Si O O Si O O Mg Mg O O O O Mg Mg Mg Mg O O O O Mg Mg O O Si O O Si Si O O Si O O Mg Mg O O O O Mg Mg", "substrate_atoms": 88, "positions_from_the_learned_potential_A": [[6.09, 11.34, 7.17], [6.09, 5.68, 7.17], [4.25, 2.83, 7.21], [1.86, 8.5, 7.21], [4.21, 1.04, 7.1], [1.87, 10.29, 7.11], [1.88, 6.71, 7.1], [4.22, 4.62, 7.11], [3.05, 11.35, 8.67], [3.05, 5.67, 8.67], [0.94, 2.84, 8.81], [5.14, 8.51, 8.81], [0.99, 1.04, 8.77], [5.1, 10.31, 8.77], [5.1, 6.71, 8.77], [0.99, 4.64, 8.77], [6.09, 0.0, 10.56], [6.09, 5.67, 10.56], [4.07, 2.84, 10.5], [2.03, 8.51, 10.5], [4.06, 1.02, 10.51], [2.03, 10.32, 10.52], [2.03, 6.69, 10.51], [4.06, 4.65, 10.52], [3.05, 0.0, 12.28], [3.05, 5.67, 12.28], [1.02, 2.84, 12.28], [5.08, 8.51, 12.28], [1.02, 1.02, 12.28], [5.08, 10.32, 12.28], [5.08, 6.7, 12.28], [1.02, 4.65, 12.28], [6.09, 0.0, 14.04], [6.09, 5.67, 14.04], [4.06, 2.84, 14.04], [2.03, 8.51, 14.04], [4.06, 1.02, 14.04], [2.03, 10.32, 14.04], [2.03, 6.7, 14.04], [4.06, 4.65, 14.04], [3.05, 0.0, 15.8], [3.05, 5.67, 15.8], [1.02, 2.84, 15.8], [5.08, 8.51, 15.8], [1.02, 1.02, 15.8], [5.08, 10.32, 15.8], [5.08, 6.7, 15.8], [1.02, 4.65, 15.8], [6.09, 0.0, 17.56], [6.09, 5.67, 17.56], [4.06, 2.84, 17.56], [2.03, 8.51, 17.56], [4.06, 1.02, 17.56], [2.03, 10.32, 17.56], [2.03, 6.7, 17.56], [4.06, 4.65, 17.56], [3.05, 0.0, 19.32], [3.05, 5.67, 19.32], [1.02, 2.84, 19.32], [5.08, 8.51, 19.32], [1.02, 1.02, 19.32], [5.08, 10.32, 19.32], [5.08, 6.7, 19.32], [1.02, 4.65, 19.32], [6.09, 0.01, 21.09], [0.01, 5.68, 21.1], [4.09, 2.82, 21.08], [2.01, 8.48, 21.07], [4.06, 1.01, 21.06], [1.99, 10.29, 21.04], [2.04, 6.67, 21.08], [4.1, 4.63, 21.04], [3.04, 11.3, 22.77], [3.04, 5.55, 22.79], [0.95, 2.9, 22.9], [5.12, 8.56, 22.83], [1.0, 1.08, 22.88], [5.14, 10.36, 22.92], [5.07, 6.75, 22.86], [0.92, 4.7, 22.99], [6.05, 0.25, 24.65], [6.04, 5.98, 24.67], [4.05, 2.92, 24.4], [1.99, 8.61, 24.32], [4.05, 1.05, 24.33], [1.95, 10.41, 24.56], [2.05, 6.81, 24.3], [4.11, 4.77, 24.62], [0.27, 4.07, 46.66], [5.9, 9.71, 46.59], [3.0, 7.83, 46.5], [0.22, 7.85, 46.53], [1.6, 2.8, 46.49], [4.73, 3.19, 46.04], [4.57, 6.99, 45.72], [4.63, 1.31, 45.41], [4.61, 10.64, 45.56], [1.45, 9.88, 45.63], [1.67, 8.23, 45.74], [3.34, 5.38, 45.07], [5.89, 5.3, 45.23], [1.61, 2.27, 45.0], [4.55, 4.35, 44.86], [2.89, 1.36, 44.56], [0.32, 1.32, 44.59], [4.57, 9.85, 44.13], [4.63, 8.2, 44.16], [1.58, 7.62, 44.19], [1.61, 5.49, 44.01], [1.54, 11.03, 43.94], [1.56, 3.41, 43.77], [4.62, 3.65, 43.39], [3.25, 10.13, 43.21], [5.88, 10.17, 43.19], [0.06, 2.38, 42.75], [0.07, 8.07, 42.79], [3.07, 8.03, 42.78], [3.07, 2.38, 42.73], [2.88, 5.96, 42.26], [0.26, 5.96, 42.29], [1.56, 1.07, 42.15], [4.61, 1.32, 41.81], [4.61, 4.98, 41.65], [4.61, 10.63, 41.54], [4.61, 8.43, 41.39], [1.56, 7.97, 41.34], [1.56, 6.31, 41.35], [3.29, 3.31, 40.88], [5.93, 3.31, 40.88], [1.56, 0.33, 40.72], [4.61, 2.38, 40.55], [2.88, 10.76, 40.38], [0.24, 10.76, 40.38], [4.61, 7.75, 39.91], [4.61, 6.1, 39.92], [1.56, 5.64, 39.88], [1.56, 3.44, 39.72], [1.56, 9.08, 39.64], [1.56, 1.39, 39.44], [4.61, 1.68, 39.09], [3.29, 8.09, 38.98], [5.92, 8.09, 38.99], [0.04, 0.34, 38.5], [0.04, 6.01, 38.5], [3.08, 6.01, 38.5], [3.08, 0.34, 38.5], [2.87, 3.93, 38.02], [0.24, 3.93, 38.02], [1.56, 10.34, 37.92], [4.61, 10.63, 37.57], [4.61, 2.94, 37.37], [4.61, 8.58, 37.29], [4.61, 6.38, 37.13], [1.56, 5.92, 37.09], [1.56, 4.27, 37.09], [3.29, 1.27, 36.63], [5.93, 1.27, 36.63], [1.56, 9.64, 36.46], [4.61, 0.34, 36.29], [2.88, 8.71, 36.13], [0.24, 8.71, 36.13], [4.61, 5.71, 35.66], [4.61, 4.06, 35.67], [1.56, 3.6, 35.62], [1.56, 1.4, 35.47], [1.56, 7.04, 35.38], [1.56, 10.7, 35.19], [4.61, 10.98, 34.84], [3.29, 6.05, 34.73], [5.92, 6.05, 34.73], [0.04, 9.64, 34.25], [0.04, 3.97, 34.25], [3.08, 3.97, 34.25], [3.08, 9.64, 34.25], [2.87, 1.89, 33.77], [0.24, 1.89, 33.77], [1.56, 8.3, 33.67], [4.61, 8.59, 33.32], [4.61, 0.9, 33.12], [4.61, 6.54, 33.03], [4.61, 4.34, 32.88], [1.56, 3.88, 32.84], [1.56, 2.23, 32.84], [3.29, 10.57, 32.37], [5.93, 10.57, 32.37], [1.56, 7.6, 32.21], [4.61, 9.65, 32.04], [2.88, 6.67, 31.88], [0.24, 6.67, 31.88], [4.61, 3.67, 31.41], [4.61, 2.01, 31.41], [1.57, 1.53, 31.39], [1.56, 10.7, 31.23], [1.56, 5.0, 31.12], [1.56, 8.66, 30.94], [4.6, 8.92, 30.6], [3.3, 4.01, 30.46], [5.93, 4.01, 30.5], [0.02, 7.61, 30.02], [0.04, 1.93, 30.03], [3.12, 1.91, 29.99], [3.1, 7.59, 29.99], [2.89, 11.19, 29.54], [0.25, 11.17, 29.55], [1.54, 6.28, 29.42], [4.63, 6.57, 28.98], [4.62, 10.27, 28.8], [4.59, 4.5, 28.71], [4.69, 2.29, 28.63], [1.54, 1.83, 28.7], [1.56, 0.18, 28.63], [3.33, 8.59, 28.09], [5.9, 8.64, 28.14], [1.46, 5.61, 27.94], [4.65, 7.67, 27.74], [2.81, 4.74, 27.53], [0.25, 4.57, 27.64], [4.66, 1.69, 27.11], [4.63, 0.02, 27.03], [1.59, 10.82, 27.18], [1.55, 8.77, 27.23], [1.52, 2.97, 27.12], [1.43, 6.78, 26.8], [4.66, 7.04, 26.26], [3.18, 2.07, 26.52], [6.01, 2.05, 26.23], [2.97, 0.14, 25.89], [3.08, 5.96, 25.85]], "relaxed_positions_A": [[6.09, 11.34, 7.17], [6.09, 5.68, 7.17], [4.25, 2.83, 7.21], [1.86, 8.5, 7.21], [4.21, 1.04, 7.1], [1.87, 10.29, 7.11], [1.88, 6.71, 7.1], [4.22, 4.62, 7.11], [3.05, 11.35, 8.67], [3.05, 5.67, 8.67], [0.94, 2.84, 8.81], [5.14, 8.51, 8.81], [0.99, 1.04, 8.77], [5.1, 10.31, 8.77], [5.1, 6.71, 8.77], [0.99, 4.64, 8.77], [6.09, 0.0, 10.56], [6.09, 5.67, 10.56], [4.07, 2.84, 10.5], [2.03, 8.51, 10.5], [4.06, 1.02, 10.51], [2.03, 10.32, 10.52], [2.03, 6.69, 10.51], [4.06, 4.65, 10.52], [3.05, 0.0, 12.28], [3.05, 5.67, 12.28], [1.02, 2.84, 12.28], [5.08, 8.51, 12.28], [1.02, 1.02, 12.28], [5.08, 10.32, 12.28], [5.08, 6.7, 12.28], [1.02, 4.65, 12.28], [6.09, 0.0, 14.04], [6.09, 5.67, 14.04], [4.06, 2.84, 14.04], [2.03, 8.51, 14.04], [4.06, 1.02, 14.04], [2.03, 10.32, 14.04], [2.03, 6.7, 14.04], [4.06, 4.65, 14.04], [3.05, 0.0, 15.8], [3.05, 5.67, 15.8], [1.02, 2.84, 15.8], [5.08, 8.51, 15.8], [1.02, 1.02, 15.8], [5.08, 10.32, 15.8], [5.08, 6.7, 15.8], [1.02, 4.65, 15.8], [6.09, 0.0, 17.56], [6.09, 5.67, 17.56], [4.06, 2.84, 17.56], [2.03, 8.51, 17.56], [4.06, 1.02, 17.56], [2.03, 10.32, 17.56], [2.03, 6.7, 17.56], [4.06, 4.65, 17.56], [3.05, 0.0, 19.32], [3.05, 5.67, 19.32], [1.02, 2.84, 19.32], [5.08, 8.51, 19.32], [1.02, 1.02, 19.32], [5.08, 10.32, 19.32], [5.08, 6.7, 19.32], [1.02, 4.65, 19.32], [6.09, 0.0, 21.09], [0.01, 5.68, 21.1], [4.1, 2.81, 21.08], [2.01, 8.47, 21.08], [4.06, 1.01, 21.05], [1.99, 10.28, 21.03], [2.05, 6.66, 21.08], [4.11, 4.62, 21.02], [3.03, 11.31, 22.77], [3.05, 5.51, 22.8], [0.94, 2.89, 22.89], [5.11, 8.55, 22.84], [0.99, 1.08, 22.87], [5.13, 10.35, 22.93], [5.07, 6.75, 22.85], [0.92, 4.69, 22.99], [6.05, 0.25, 24.66], [6.05, 6.0, 24.68], [4.03, 2.93, 24.41], [1.99, 8.61, 24.33], [4.05, 1.05, 24.32], [1.95, 10.4, 24.55], [2.06, 6.81, 24.27], [4.13, 4.77, 24.63], [0.27, 4.08, 46.66], [5.9, 9.73, 46.59], [3.0, 7.84, 46.51], [0.22, 7.86, 46.54], [1.6, 2.82, 46.49], [4.73, 3.21, 46.04], [4.57, 7.0, 45.72], [4.62, 1.32, 45.41], [4.61, 10.65, 45.56], [1.45, 9.89, 45.63], [1.67, 8.24, 45.75], [3.34, 5.39, 45.07], [5.89, 5.31, 45.23], [1.61, 2.28, 45.0], [4.55, 4.36, 44.87], [2.89, 1.37, 44.56], [0.32, 1.34, 44.6], [4.57, 9.86, 44.13], [4.63, 8.21, 44.16], [1.58, 7.63, 44.19], [1.61, 5.5, 44.01], [1.54, 11.04, 43.94], [1.56, 3.42, 43.78], [4.62, 3.66, 43.39], [3.25, 10.14, 43.22], [5.88, 10.18, 43.19], [0.06, 2.39, 42.75], [0.07, 8.08, 42.79], [3.07, 8.04, 42.79], [3.07, 2.39, 42.74], [2.88, 5.97, 42.26], [0.26, 5.97, 42.29], [1.56, 1.08, 42.15], [4.61, 1.33, 41.81], [4.61, 4.99, 41.65], [4.61, 10.64, 41.54], [4.61, 8.44, 41.39], [1.56, 7.98, 41.35], [1.56, 6.32, 41.35], [3.29, 3.32, 40.88], [5.93, 3.32, 40.88], [1.56, 0.34, 40.72], [4.61, 2.39, 40.55], [2.88, 10.77, 40.39], [0.24, 10.77, 40.39], [4.61, 7.77, 39.92], [4.61, 6.11, 39.92], [1.56, 5.65, 39.88], [1.56, 3.45, 39.73], [1.56, 9.09, 39.64], [1.56, 1.4, 39.44], [4.61, 1.69, 39.09], [3.29, 8.1, 38.99], [5.92, 8.1, 38.99], [0.04, 0.35, 38.51], [0.04, 6.02, 38.51], [3.08, 6.02, 38.51], [3.08, 0.35, 38.51], [2.87, 3.94, 38.03], [0.24, 3.94, 38.03], [1.56, 10.36, 37.92], [4.61, 10.64, 37.57], [4.61, 2.95, 37.37], [4.61, 8.59, 37.29], [4.61, 6.39, 37.14], [1.56, 5.93, 37.09], [1.56, 4.28, 37.1], [3.29, 1.28, 36.63], [5.93, 1.28, 36.63], [1.56, 9.65, 36.47], [4.61, 0.35, 36.3], [2.88, 8.72, 36.13], [0.24, 8.72, 36.13], [4.61, 5.72, 35.66], [4.61, 4.07, 35.67], [1.56, 3.61, 35.63], [1.56, 1.41, 35.47], [1.56, 7.05, 35.39], [1.56, 10.71, 35.19], [4.61, 10.99, 34.84], [3.29, 6.06, 34.73], [5.92, 6.06, 34.74], [0.04, 9.65, 34.25], [0.04, 3.98, 34.25], [3.08, 3.98, 34.25], [3.08, 9.65, 34.25], [2.87, 1.9, 33.77], [0.24, 1.9, 33.77], [1.56, 8.31, 33.67], [4.61, 8.6, 33.32], [4.61, 0.91, 33.12], [4.61, 6.55, 33.04], [4.61, 4.35, 32.88], [1.56, 3.89, 32.84], [1.56, 2.24, 32.84], [3.29, 10.58, 32.38], [5.93, 10.58, 32.38], [1.56, 7.61, 32.21], [4.61, 9.66, 32.04], [2.88, 6.68, 31.88], [0.24, 6.68, 31.88], [4.61, 3.68, 31.41], [4.61, 2.02, 31.42], [1.57, 1.54, 31.39], [1.56, 10.71, 31.24], [1.55, 5.01, 31.12], [1.56, 8.67, 30.94], [4.6, 8.93, 30.6], [3.3, 4.02, 30.46], [5.92, 4.02, 30.5], [0.02, 7.62, 30.02], [0.04, 1.94, 30.03], [3.12, 1.92, 30.0], [3.09, 7.6, 29.99], [2.89, 11.2, 29.53], [0.24, 11.18, 29.54], [1.53, 6.3, 29.4], [4.62, 6.58, 28.98], [4.62, 10.28, 28.8], [4.59, 4.5, 28.71], [4.69, 2.29, 28.62], [1.55, 1.85, 28.69], [1.55, 0.19, 28.62], [3.32, 8.6, 28.08], [5.9, 8.65, 28.13], [1.45, 5.62, 27.92], [4.64, 7.68, 27.73], [2.8, 4.75, 27.52], [0.25, 4.57, 27.62], [4.67, 1.69, 27.1], [4.63, 0.02, 27.01], [1.58, 10.83, 27.18], [1.55, 8.77, 27.2], [1.52, 2.99, 27.11], [1.43, 6.78, 26.77], [4.66, 7.06, 26.25], [3.19, 2.09, 26.5], [6.01, 2.05, 26.22], [2.97, 0.15, 25.89], [3.09, 5.97, 25.84]], "largest_force_eV_per_A": 0.073}, "notes_on_the_results": {"warnings": ["Mg₂SiO₄'s bare levels, and so the dipole, are those of its partly filled plane, and may be far from a real surface's. So may the line-up, where the crystals hardly bond."]}, "run_times": ["structure search with the learned potential PET-MAD and D3 (228 atoms): 933 s on 16 vCPUs (AMD EPYC).", "r²SCAN+rVV10 potentials and edges of a bulk crystal in our DFT code, 2 runs (8 to 28 atoms): 6 to 7 s each on 16 vCPUs (AMD EPYC, Intel Xeon).", "HSE06 band edges of a bulk crystal in our DFT code, 2 runs (8 to 28 atoms): 12 to 14 s each on 16 vCPUs (AMD EPYC, Intel Xeon).", "r²SCAN+rVV10 relaxation of a slab in our DFT code, 3 runs (88 to 228 atoms): 75 to 757 s each on 16 vCPUs (AMD EPYC, Intel Xeon).", "r²SCAN+rVV10 single point of a slab in our DFT code, 3 runs (88 to 228 atoms): 44 to 221 s each on 16 vCPUs (AMD EPYC, Intel Xeon)."]}